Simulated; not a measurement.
{"formula": "Zr4RhZn", "space_group": "P4/mmm", "property": "plasma frequency and Fermi velocity", "method": {"name": "r²SCAN", "program": "The DFT code and BoltzTraP2 26.3.1", "known_error": "In our tests on 28 metals, its plasma frequencies missed the measured ones by 13% in the median and were mostly too high, most of all in the magnets Fe and FeSn, at 1.7 and 2.6 times the measured."}, "notes": ["BoltzTraP2 interpolated the bands from 424 irreducible k-points. The sums over the Fermi surface are at 300 K, without spin–orbit coupling. The plasma frequency is Drude's, unscreened. All electrons are taken to have one mean free path λ, which isn't calculated. Correlations that make electrons heavier are left out."], "structure": {"cell": {"a": 3.311, "c": 10.842}, "sites": [["Zr", "2g", 0, 0, 0.3397], ["Zr", "2h", 0.5, 0.5, 0.1501], ["Rh", "1a", 0, 0, 0], ["Zn", "1d", 0.5, 0.5, 0.5]], "relaxed_in": "r²SCAN", "starting_structure": "a guess, made by putting other elements into another crystal's structure, and relaxing or resizing it with learned potentials"}, "values": {"plasma_frequency_eV": 3.78, "rms_fermi_velocity_1e5_m_per_s": 4.04, "resistivity_times_mean_free_path_1e-16_ohm_m2": 14.9, "lowest_plasma_frequency_eV": 2.97, "highest_plasma_frequency_eV": 4.12, "resistivity_times_mean_free_path_along_best_axis_1e-16_ohm_m2": 12.6, "resistivity_times_mean_free_path_along_worst_axis_1e-16_ohm_m2": 23.4}, "ground_state": {"method": "r²SCAN", "program": "dft", "energy_above_hull_meV_per_atom": 0, "magnetic_order": "none"}, "notes_on_the_results": {"notes": ["The plasma frequency is 4.12 eV in the ab plane and 2.97 along c, with a root mean square of 3.78. On their own k-mesh, these sums have 0.66 states per eV and atom at the Fermi level.", "The resistivity times λ is 12.6 × 10⁻¹⁶ Ω m² in the ab plane and 23.4 along c, with a harmonic mean of 14.9."]}, "run_times": {"this_property": ["r²SCAN single point with band energies, 2 runs (6 atoms, 392 k-points): 17 s (bands at 72 k-points) and 19 s (bands at 180 k-points) on 4 vCPUs (AMD EPYC).", "r²SCAN single point with band energies, 3 runs (6 atoms, 392 k-points): from 10 s (bands at 320 k-points) to 14 s (bands at 424 k-points) on 16 vCPUs (AMD EPYC), summing to 36 s.", "BoltzTraP2, band interpolation and Boltzmann transport, 3 runs (6 atoms, 5 bands): from 3 s (72 irreducible k-points) to 5 s (424 irreducible k-points) on 4 vCPUs (AMD EPYC), summing to 11 s.", "Together these used 13 vCPU-minutes."]}}